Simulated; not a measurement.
{"series": "The 180° wall on (11-20), the Y wall, in LiNbO₃, on its own relaxed lattice, with a defect at (0, 0, 0) of the non-polar parent's rhombohedral cell, in a supercell of 220 sites", "what_changes": "the defect", "about": "These values are gathered from the members' own records, and the series may have further members that aren't given here. A pair of members is compared in the methods that have both. The methods disagree on it if two put it in opposite orders, each by more than any stated margin, and it's otherwise too close to tell if one is within that margin. Signs are counted likewise. A percentage is null where the mean size is within the margin. Agreement between methods doesn't show that they're right.", "quantities": [{"quantity": "the defect's binding energy to the wall, in eV", "methods_and_checks": ["Plane-wave PAW DFT at 0 K in the DFT code. The structures are r²SCAN+rVV10's, and the other methods are single points on those, scaled to their own lattices. No measured binding energy was found. In cells of 1.5 to 2.25 times the area, those of 54 cases in wurtzites changed on average by 7% of their mean size (one more took another form), three in PbTiO₃ by 27% and nine in HfO₂ by 23%."], "members": [{"member": "Hf in place of Nb, with a charge of −1", "r²SCAN+rVV10": 0.092, "r²SCAN": 0.094, "PBEsol": 0.073, "LDA": 0.06, "HSE06": 0.094}, {"member": "Mo in place of Nb, with a charge of +1", "r²SCAN+rVV10": -0.025, "r²SCAN": -0.02, "PBEsol": -0.021, "LDA": -0.025, "HSE06": -0.019}, {"member": "Sn in place of Nb, with a charge of −1", "r²SCAN+rVV10": 0.143, "r²SCAN": 0.146, "PBEsol": 0.115, "LDA": 0.098, "HSE06": 0.144}, {"member": "Ta in place of Nb, neutral", "r²SCAN+rVV10": 0.042, "r²SCAN": 0.042, "PBEsol": 0.033, "LDA": 0.024, "HSE06": 0.046}, {"member": "V in place of Nb, neutral", "r²SCAN+rVV10": -0.017, "r²SCAN": -0.019, "PBEsol": -0.015, "LDA": -0.014, "HSE06": -0.022}, {"member": "W in place of Nb, with a charge of +1", "r²SCAN+rVV10": 0.0, "r²SCAN": 0.003, "PBEsol": 0.002, "LDA": -0.004, "HSE06": 0.006}, {"member": "Zr in place of Nb, with a charge of −1", "r²SCAN+rVV10": 0.073, "r²SCAN": 0.077, "PBEsol": 0.058, "LDA": 0.046, "HSE06": 0.08}], "agreement": {"margin": 0.02, "all methods": {"on_each_member's_sign": {"agree": 4, "disagree": 0, "too_close_to_tell": 3}, "on_each_pair's_order": {"agree": 18, "disagree": 0, "too_close_to_tell": 3}}, "r²SCAN against r²SCAN+rVV10": {"on_each_member's_sign": {"agree": 4, "disagree": 0, "too_close_to_tell": 3}, "on_each_pair's_order": {"agree": 18, "disagree": 0, "too_close_to_tell": 3}, "mean_difference": 0.00214, "mean_absolute_difference_as_percent_of_the_mean_size": 4.8, "mean_absolute_difference_in_changes_between_members_as_percent_of_their_mean_size": 3.8}, "PBEsol against r²SCAN+rVV10": {"on_each_member's_sign": {"agree": 5, "disagree": 0, "too_close_to_tell": 2}, "on_each_pair's_order": {"agree": 18, "disagree": 0, "too_close_to_tell": 3}, "mean_difference": -0.009, "mean_absolute_difference_as_percent_of_the_mean_size": 20.2, "mean_absolute_difference_in_changes_between_members_as_percent_of_their_mean_size": 19.5}, "LDA against r²SCAN+rVV10": {"on_each_member's_sign": {"agree": 5, "disagree": 0, "too_close_to_tell": 2}, "on_each_pair's_order": {"agree": 18, "disagree": 0, "too_close_to_tell": 3}, "mean_difference": -0.0176, "mean_absolute_difference_as_percent_of_the_mean_size": 32.9, "mean_absolute_difference_in_changes_between_members_as_percent_of_their_mean_size": 29.1}, "HSE06 against r²SCAN+rVV10": {"on_each_member's_sign": {"agree": 4, "disagree": 0, "too_close_to_tell": 3}, "on_each_pair's_order": {"agree": 18, "disagree": 0, "too_close_to_tell": 3}, "mean_difference": 0.003, "mean_absolute_difference_as_percent_of_the_mean_size": 7.9, "mean_absolute_difference_in_changes_between_members_as_percent_of_their_mean_size": 6.3}}}, {"quantity": "the barrier of the step through the defect, as the mean of its two directions, less the clean wall's, in eV", "methods_and_checks": ["Plane-wave PAW DFT at 0 K in the DFT code. The structures are r²SCAN+rVV10's, and the other methods are single points on those, scaled to their own lattices. These barriers are for a periodic cell, and none has been checked against a measurement. In AlN eight defects' effects on one changed by 100% of their mean size, on average, in a cell of twice the area."], "members": [{"member": "Hf in place of Nb, with a charge of −1", "r²SCAN+rVV10": -0.059, "r²SCAN": -0.072, "PBEsol": -0.044, "HSE06": -0.094}, {"member": "Mo in place of Nb, with a charge of +1", "r²SCAN+rVV10": 0.044, "r²SCAN": 0.036, "PBEsol": 0.038, "HSE06": 0.026}, {"member": "Sn in place of Nb, with a charge of −1", "r²SCAN+rVV10": -0.074, "r²SCAN": -0.087, "PBEsol": -0.063, "HSE06": -0.106}, {"member": "Ta in place of Nb, neutral", "r²SCAN+rVV10": -0.032, "r²SCAN": -0.035, "PBEsol": -0.026, "HSE06": -0.044}, {"member": "V in place of Nb, neutral", "r²SCAN+rVV10": 0.113, "r²SCAN": 0.127, "PBEsol": 0.105, "HSE06": 0.172}, {"member": "W in place of Nb, with a charge of +1", "r²SCAN+rVV10": 0.024, "r²SCAN": 0.013, "PBEsol": 0.022, "HSE06": -0.003}, {"member": "Zr in place of Nb, with a charge of −1", "r²SCAN+rVV10": -0.089, "r²SCAN": -0.1, "PBEsol": -0.064, "HSE06": -0.121}], "agreement": {"margin": 0.02, "all methods": {"on_each_member's_sign": {"agree": 6, "disagree": 0, "too_close_to_tell": 1}, "on_each_pair's_order": {"agree": 16, "disagree": 0, "too_close_to_tell": 5}}, "r²SCAN against r²SCAN+rVV10": {"on_each_member's_sign": {"agree": 6, "disagree": 0, "too_close_to_tell": 1}, "on_each_pair's_order": {"agree": 18, "disagree": 0, "too_close_to_tell": 3}, "mean_difference": -0.00643, "mean_absolute_difference_as_percent_of_the_mean_size": 16.8, "mean_absolute_difference_in_changes_between_members_as_percent_of_their_mean_size": 11.2}, "PBEsol against r²SCAN+rVV10": {"on_each_member's_sign": {"agree": 7, "disagree": 0}, "on_each_pair's_order": {"agree": 16, "disagree": 0, "too_close_to_tell": 5}, "mean_difference": 0.00586, "mean_absolute_difference_as_percent_of_the_mean_size": 16.8, "mean_absolute_difference_in_changes_between_members_as_percent_of_their_mean_size": 16.6}, "HSE06 against r²SCAN+rVV10": {"on_each_member's_sign": {"agree": 6, "disagree": 0, "too_close_to_tell": 1}, "on_each_pair's_order": {"agree": 18, "disagree": 0, "too_close_to_tell": 3}, "mean_difference": -0.0139, "mean_absolute_difference_as_percent_of_the_mean_size": 49.4, "mean_absolute_difference_in_changes_between_members_as_percent_of_their_mean_size": 36.3}}}, {"quantity": "the highest climb to pass the defect, in the harder direction, less the clean wall's barrier, in eV", "methods_and_checks": ["Plane-wave PAW DFT at 0 K in the DFT code. The structures are r²SCAN+rVV10's, and the other methods are single points on those, scaled to their own lattices. These barriers are for a periodic cell, and none has been checked against a measurement. In AlN eight defects' effects on one changed by 100% of their mean size, on average, in a cell of twice the area."], "members": [{"member": "Hf in place of Nb, with a charge of −1", "r²SCAN+rVV10": 0.093, "r²SCAN": 0.094, "PBEsol": 0.074, "HSE06": 0.095}, {"member": "Mo in place of Nb, with a charge of +1", "r²SCAN+rVV10": 0.07, "r²SCAN": 0.056, "PBEsol": 0.059, "HSE06": 0.046}, {"member": "Sn in place of Nb, with a charge of −1", "r²SCAN+rVV10": 0.143, "r²SCAN": 0.146, "PBEsol": 0.116, "HSE06": 0.144}, {"member": "Ta in place of Nb, neutral", "r²SCAN+rVV10": 0.042, "r²SCAN": 0.043, "PBEsol": 0.034, "HSE06": 0.046}, {"member": "V in place of Nb, neutral", "r²SCAN+rVV10": 0.237, "r²SCAN": 0.252, "PBEsol": 0.217, "HSE06": 0.307}, {"member": "W in place of Nb, with a charge of +1", "r²SCAN+rVV10": 0.024, "r²SCAN": 0.014, "PBEsol": 0.023, "HSE06": 0.009}, {"member": "Zr in place of Nb, with a charge of −1", "r²SCAN+rVV10": 0.074, "r²SCAN": 0.077, "PBEsol": 0.061, "HSE06": 0.082}], "agreement": {"margin": 0.02, "all methods": {"on_each_member's_sign": {"agree": 6, "disagree": 0, "too_close_to_tell": 1}, "on_each_pair's_order": {"agree": 16, "disagree": 0, "too_close_to_tell": 5}}, "r²SCAN against r²SCAN+rVV10": {"on_each_member's_sign": {"agree": 6, "disagree": 0, "too_close_to_tell": 1}, "on_each_pair's_order": {"agree": 17, "disagree": 0, "too_close_to_tell": 4}, "mean_difference": -0.000143, "mean_absolute_difference_as_percent_of_the_mean_size": 6.9, "mean_absolute_difference_in_changes_between_members_as_percent_of_their_mean_size": 13.3}, "PBEsol against r²SCAN+rVV10": {"on_each_member's_sign": {"agree": 7, "disagree": 0}, "on_each_pair's_order": {"agree": 17, "disagree": 0, "too_close_to_tell": 4}, "mean_difference": -0.0141, "mean_absolute_difference_as_percent_of_the_mean_size": 14.5, "mean_absolute_difference_in_changes_between_members_as_percent_of_their_mean_size": 12.7}, "HSE06 against r²SCAN+rVV10": {"on_each_member's_sign": {"agree": 6, "disagree": 0, "too_close_to_tell": 1}, "on_each_pair's_order": {"agree": 17, "disagree": 0, "too_close_to_tell": 4}, "mean_difference": 0.00657, "mean_absolute_difference_as_percent_of_the_mean_size": 18.2, "mean_absolute_difference_in_changes_between_members_as_percent_of_their_mean_size": 38.3}}}]}